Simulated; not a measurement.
{"material": "P-3m1 CaCd₂Sb₂(0001) on Fm-3m Cs₂TeBr₆(111)", "family": "junctions of semiconductors and insulators", "design": {"substrate": "Cs2TeBr6", "film": "CaCd2Sb2", "fit": 1}, "method": "One abrupt interface between two stoichiometric slabs in vacuum, at 0 K, with the film strained to the substrate. Indices are on the axes of each space group's standard setting. Each crystal was relaxed beforehand in r²SCAN+rVV10 in VASP. The learned potential PET-MAD ranked its faces and endings, and with D3 chose the arrangement, and but for magnetic metals and some other magnets set the film's thinning and inner displacements and each slab's far face, which DFT holds as they are. r²SCAN+rVV10 in our DFT code (PAW, 480 eV, dipole correction) relaxed up to 6 Å on each side of the interface, and the same atoms of each slab alone, for up to three pairs of endings. The values are those of the pair with the highest work of separation less the cost of its two cuts, which is the potential's less what the bare slabs gain in DFT. Band edges are those of the unstrained bulk crystals in HSE06, plus any spin–orbit shift from r²SCAN in VASP, lined up by the atoms' potentials in each slab's middle, and followed to the interface along any field there.", "check_against_measurements": {"summary": "The valence offsets were compared with published measurements on 103 pairs, whatever face was measured, and the conduction offsets on 40, many of them derived from measured gaps. They were 0.91 and 0.93 eV off (root mean square). Half of the valence offsets were within 0.38 eV, but 19 missed by over 1 eV, and the worst by 3.9 eV. Sorted afterwards, those with a face that is said to be made neutral by a partly filled plane, or with a warning of a field, did no better than predicting no change, and those with a gap of over 6 eV were about 1.2 eV off. The work and the dipole are unchecked. About a fifth of the library was added after this comparison: most of its magnets, ordered alloys and semimetals, every crystal of over 24 atoms, and those with Pr, Nd or a noble gas.", "properties": {"valence offset": {"bar": "missed, with a mean error in a change of 0.92 eV, against a bar of 0.35 and 1.76 for predicting no change", "least_change_taken_as_resolved": "0.95 eV"}, "conduction offset": {"bar": "missed, with a mean error in a change of 0.70 eV, against a bar of 0.35 and 1.42 for predicting no change", "least_change_taken_as_resolved": "0.95 eV"}}}, "known_limit": "Our DFT code often warns that a k-mesh, which is shifted off Γ, lacks the crystal's symmetry. For 107 bulk crystals with that warning, the HSE06 gaps were within 0.1 eV of VASP's. Its effect on the slabs is untested.", "warnings": ["Nothing tests how far the two crystals would react in time, or whether this interface could be grown. Other faces, endings or oxygen contents can give very different values."], "caution": "Some of these results are doubtful; see the notes after them.", "substrate": {"formula": "Cs2TeBr6", "space_group": "Fm-3m", "lattice_lengths_A": [10.878, 10.878, 10.878], "face": "(111)", "cells_in_the_ending": 1, "outer_planes_before_relaxing": "CsBr₃, Te at 1.6 Å", "on_the_relaxed_bare_face": "each element's outermost atom lies at a depth of 0.0 Å for Br, 0.2 Å for Cs and 1.5 Å for Te", "hse06_gap_eV": 2.44, "r2scan_rvv10_gap_without_spin_orbit_coupling_eV": 2.11, "spin_orbit_coupling_included": true, "bare_ionisation_energy_eV": 6.24, "bare_electron_affinity_eV": 3.81}, "film": {"formula": "CaCd2Sb2", "space_group": "P-3m1", "lattice_lengths_A": [4.666, 4.666, 7.579], "face": "(0001)", "cells_in_the_ending": 1, "outer_planes_before_relaxing": "Cd, Sb at 1.0 Å, Ca at 2.8 Å", "on_the_relaxed_bare_face": "each element's outermost atom lies at a depth of 0.0 Å for Cd, 0.8 Å for Sb and 2.7 Å for Ca", "note": "The lattice lengths are the unstrained crystal's, and the bare levels the strained film's.", "hse06_gap_eV": 0.58, "r2scan_rvv10_gap_without_spin_orbit_coupling_eV": 0.54, "spin_orbit_coupling_included": true, "bare_ionisation_energy_eV": 3.5, "bare_electron_affinity_eV": 2.92}, "fit": "3 cells of CaCd₂Sb₂(0001) on 1 of Cs₂TeBr₆(111), with [01-10] along [10-1], in 51.2 Å² and 72 atoms; the film is strained by −4.8% and −4.8% in the plane and +3.8% along its normal", "values": {"valence_offset_eV": 2.44, "conduction_offset_eV": 0.58, "work_of_separation_J_per_m2": 0.47, "shortest_distance_across_A": 2.87, "interface_dipole_eV": -0.31, "alignment": "a broken gap (type III), with the lower conduction edge in Cs₂TeBr₆ and the higher valence edge in CaCd₂Sb₂"}, "standard_errors": {}, "definitions": {"valence_offset_eV": "The film's valence edge less the substrate's.", "conduction_offset_eV": "The film's conduction edge less the substrate's.", "work_of_separation_J_per_m2": "The energy to part the interface into two relaxed slabs, with the film still strained.", "shortest_distance_across_A": "The shortest distance between an atom of the substrate and one of the film.", "interface_dipole_eV": "How far joining raises the film's levels against the substrate's, from where a common vacuum level puts them."}, "search": ["the learned potential PET-MAD, with D3's dispersion, relaxed 32 placings, and has a work of separation of 0.52 J/m² for this one", "Cs₂TeBr₆ ends, before relaxing and in one cell of its face, in CsBr₃, Te at 1.6 Å", "CaCd₂Sb₂ ends, before relaxing and in one cell of its face, in Cd, Sb at 1.0 Å, Ca at 2.8 Å"], "other_endings": [], "bonding": "shortest distance across 2.87 Å (Cd–Br, the film's atom first); contacts within 1.17 times their covalent radii and 0.7 Å of both atoms' shortest: Cd–Br 5.9 per nm² at 2.87–2.88 Å, Sb–Cs 2.0 per nm² at 3.85 Å", "structure": {"cell_A": [[7.692, 0.0, 0.0], [-3.846, 6.661, 0.0], [0.0, 0.0, 53.76]], "symbols": "Cs Br Br Br Te Br Br Br Cs Cs Br Br Br Te Br Br Br Cs Cs Br Br Br Te Br Br Br Cs Cd Sb Ca Sb Cd Cd Sb Ca Sb Cd Cd Sb Ca Sb Cd Cd Sb Ca Sb Cd Cd Sb Ca Sb Cd Cd Sb Ca Sb Cd Cd Sb Ca Sb Cd Cd Sb Ca Sb Cd Cd Sb Ca Sb Cd", "substrate_atoms": 27, "positions_from_the_learned_potential_A": [[0.01, 0.0, 7.11], [1.91, 3.34, 6.96], [-0.0, 6.65, 6.95], [-1.91, 3.34, 6.96], [3.85, 2.22, 8.49], [5.75, 1.12, 10.09], [3.85, 4.42, 10.1], [1.94, 1.12, 10.1], [0.0, 4.44, 10.14], [3.85, 2.22, 13.27], [-1.92, 5.55, 13.28], [0.0, 2.22, 13.28], [1.92, 5.55, 13.28], [-0.0, 4.44, 14.84], [1.92, 3.33, 16.41], [0.0, 6.66, 16.41], [-1.92, 3.33, 16.41], [0.0, 0.0, 16.41], [0.01, 4.43, 19.42], [5.86, 1.12, 19.59], [3.8, 4.47, 19.59], [1.92, 1.01, 19.6], [3.86, 6.63, 21.22], [-1.94, 5.36, 22.83], [0.15, 2.24, 22.85], [1.81, 5.61, 22.83], [3.86, 2.2, 22.38], [3.86, 6.59, 46.81], [5.14, 4.37, 46.04], [-1.26, 6.59, 44.05], [3.86, 6.59, 42.2], [5.15, 4.37, 41.06], [3.87, 6.6, 39.18], [5.15, 4.37, 38.05], [-1.26, 6.59, 36.19], [3.86, 6.59, 34.33], [5.15, 4.37, 33.2], [3.87, 6.6, 31.32], [5.15, 4.39, 30.22], [-1.22, 6.65, 28.31], [3.86, 6.59, 26.64], [-2.51, 4.48, 25.52], [3.86, 2.15, 46.81], [1.3, 6.59, 46.04], [6.43, 2.15, 44.05], [3.86, 2.15, 42.2], [1.3, 6.59, 41.06], [3.87, 2.15, 39.18], [1.3, 6.6, 38.05], [6.43, 2.15, 36.19], [3.86, 2.15, 34.33], [1.3, 6.59, 33.2], [3.87, 2.15, 31.32], [1.31, 6.58, 30.22], [6.36, 2.17, 28.31], [3.86, 2.16, 26.18], [1.37, 6.52, 25.51], [0.02, 4.37, 46.81], [1.3, 2.15, 46.04], [2.58, 4.37, 44.05], [0.02, 4.37, 42.2], [1.3, 2.15, 41.06], [0.02, 4.38, 39.18], [1.3, 2.15, 38.05], [2.58, 4.37, 36.19], [0.02, 4.37, 34.33], [1.3, 2.15, 33.2], [0.02, 4.38, 31.32], [1.29, 2.15, 30.22], [2.6, 4.31, 28.32], [0.02, 4.38, 26.54], [1.19, 2.12, 25.52]], "relaxed_positions_A": [[0.01, 0.0, 7.11], [1.91, 3.34, 6.96], [-0.0, 6.65, 6.95], [-1.91, 3.34, 6.96], [3.85, 2.22, 8.49], [5.75, 1.12, 10.09], [3.85, 4.42, 10.1], [1.94, 1.12, 10.1], [0.0, 4.44, 10.14], [3.85, 2.22, 13.27], [-1.92, 5.55, 13.28], [0.0, 2.22, 13.28], [1.92, 5.55, 13.28], [0.0, 4.44, 14.84], [1.92, 3.33, 16.41], [0.0, 6.66, 16.41], [-1.92, 3.33, 16.41], [0.0, 0.0, 16.41], [0.01, 4.43, 19.5], [5.84, 1.13, 19.54], [3.79, 4.43, 19.53], [1.94, 1.04, 19.54], [3.86, 6.63, 21.16], [-1.92, 5.37, 22.82], [0.15, 2.27, 22.82], [1.81, 5.57, 22.81], [3.86, 2.19, 22.33], [3.86, 6.59, 46.85], [5.14, 4.37, 46.08], [-1.27, 6.59, 44.09], [3.86, 6.59, 42.24], [5.14, 4.37, 41.11], [3.86, 6.6, 39.23], [5.14, 4.37, 38.09], [-1.27, 6.59, 36.23], [3.86, 6.59, 34.37], [5.14, 4.37, 33.24], [3.86, 6.6, 31.36], [5.14, 4.39, 30.25], [-1.22, 6.64, 28.33], [3.86, 6.6, 26.67], [-2.53, 4.5, 25.5], [3.86, 2.15, 46.85], [1.29, 6.59, 46.08], [6.42, 2.15, 44.09], [3.86, 2.15, 42.24], [1.29, 6.59, 41.11], [3.86, 2.15, 39.23], [1.29, 6.6, 38.09], [6.42, 2.15, 36.23], [3.86, 2.15, 34.37], [1.29, 6.59, 33.24], [3.86, 2.15, 31.36], [1.3, 6.59, 30.25], [6.36, 2.18, 28.33], [3.86, 2.16, 26.18], [1.39, 6.53, 25.48], [0.01, 4.37, 46.85], [1.29, 2.15, 46.08], [2.57, 4.37, 44.09], [0.01, 4.37, 42.24], [1.29, 2.15, 41.11], [0.01, 4.37, 39.23], [1.29, 2.15, 38.09], [2.58, 4.37, 36.23], [0.01, 4.37, 34.37], [1.29, 2.15, 33.24], [0.01, 4.37, 31.36], [1.28, 2.15, 30.25], [2.59, 4.32, 28.33], [0.02, 4.38, 26.53], [1.19, 2.12, 25.49]], "largest_force_eV_per_A": 0.022}, "notes_on_the_results": {"warnings": ["In the slab of CaCd₂Sb₂, the elements' potentials have shifted from the bulk's by amounts that differ by 0.32 eV, and their mean places its edges.", "The gap is broken only by edges that were corrected afterwards, with no charge allowed to follow.", "The joined cell has next to no gap in r²SCAN, so the offsets depend on how the states there are filled."]}, "run_times": ["structure search with the learned potential PET-MAD and D3 (72 atoms): 122 s on 16 vCPUs (AMD EPYC).", "r²SCAN+rVV10 potentials and edges of a bulk crystal in our DFT code, 2 runs (5 to 9 atoms): 4 to 5 s each on 16 vCPUs (AMD EPYC).", "HSE06 band edges of a bulk crystal in our DFT code, 2 runs (5 to 9 atoms): 7 to 14 s each on 16 vCPUs (AMD EPYC).", "r²SCAN+rVV10 relaxation of a slab in our DFT code, 3 runs (27 to 72 atoms): 48 to 375 s each on 16 vCPUs (Intel Xeon).", "r²SCAN+rVV10 single point of a slab in our DFT code, 3 runs (27 to 72 atoms): 41 to 116 s each on 16 vCPUs (Intel Xeon)."]}